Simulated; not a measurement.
{"reaction": "SnHCl + AlH3 → SnH2 + AlH2Cl", "what": "Exchange of ligands in the gas: Cl on Sn changes places with H on the Al of AlH3.", "about": "One reaction of two uncharged molecules in the gas. The first is a precursor for atomic layer or chemical vapour deposition, a fragment of one or the product of its earlier exchanges, and the other a co-reactant, etchant, by-product or radical that it may meet. Such reactions run where doses overlap, and are only analogues of those on a surface. The reaction was listed by rule, so the same pair may react faster in another way, and its molecules may never have been made. Each is taken as a monomer, though some, such as BH3 and many of Al's, dimerise. Formulas show which atoms are joined, and no multiple bonds.", "method": {"program": "PySCF 2.15.1, in Gaussian basis sets with density fitting. Elements beyond Kr have scalar-relativistic core potentials, and lighter ones no relativity.", "search": "The learned potential OrbMol-v2 searched each molecule's shapes, conformers and spins. It sought the path from random guesses with the bonds half made, and by drawing the free molecules together, and followed each saddle down on both sides. Isomers of one complex are taken to interconvert freely.", "structures": "The lowest few forms of each molecule and the lowest path's saddles were relaxed in ωB97X-D3(BJ), in def2-TZVP with def2-SVP on C and H. So were that path's intermediates, and the reactants' complex and the deepest one where the potential binds them by over 34 kJ/mol, in one whole spin. That functional also gave the harmonic vibrations (by finite differences), the dipoles, the Mayer bond orders and the Hirshfeld charges, whose free atoms are spherical, spin-restricted Hartree–Fock ones.", "energies": "Single points on those structures in def2-TZVPD, with no counterpoise correction. ωB97M-V is the main method, and each molecule has the spin that is lowest in it. Open shells are unrestricted, and so is a singlet saddle, pair's complex or molecule with a partly filled d shell, where ωB97X-D3(BJ) finds that lower. Those states were tested for stability only in that functional, from which the others start. The d⁰ molecules of Cr, Ru and Os were tested too, unless a doubt says otherwise, but are taken as open shells only where all four functionals prefer that by 8 kJ/mol or more, since exact exchange favours it. Other singlet molecules are restricted and untested. r²SCAN has no exact exchange, and usually puts barriers too low. Spin–orbit coupling is left out, but for the levels of free O, OH and halogen atoms, which are from separate first-order PBE0 runs in our DFT code.", "CCSD(T)": "On restricted Hartree–Fock orbitals with a frozen core, in def2-TZVPP, plus MP2's change on going to def2-QZVPP. It isn't extrapolated to a complete basis. Transition metals' outer s and p shells, and the d shells of Ga to Br and In to I, are correlated in these valence bases with no counterpoise correction, which overbinds their saddles and complexes (by up to 26 kJ/mol, or 39%, in a few tests in MP2).", "thermal_terms": "Ideal gases at 1 bar, of rigid rotors with unscaled harmonic vibrations, each in one conformer. The entropy of modes under about 100 cm⁻¹ is damped by Grimme's formula. All the methods share these terms.", "rates": "Transition-state theory from the free reactants over each saddle, with Eckart's tunnelling. That is in series with their meeting, as hard spheres 5 Å across, and with the products' parting, by detailed balance with such a meeting (or for a single product, with its falling apart at kT/h). They're forward rates, in the limit of high pressure, with any complex in a steady state. An error of 10 kJ/mol changes one eightfold at 300 °C. The shared entropies' error can be tenfold too, and isn't in the spread."}, "known_errors": ["Against measurements on small molecules, ωB97M-V missed three of our five marks. Its reaction enthalpies are off by 7 kJ/mol on average (8%) in 27 cases with no transition metal, which passed, and by 20 (24%) in 14 with one, which missed. Its 16 rates of abstraction are off threefold on average, which passed. Its 12 other rates are off twentyfold, and their changes between like cases by 106%, which missed. The worst are its only two of transition metals: Ti(NMe2)4 with NH3 is ten million times too slow, for no known reason, and Fe(CO)4 with H2, which changes spin, 20,000 times too fast. Its 20 activation energies are off by 7 kJ/mol (42%), which missed. In that order CCSD(T), which lacks that Ti case, is off by 6%, 16%, elevenfold, eightfold and 21%. Four more cases have no calculated rate. Nearly all the rates are of silanes and germanes, and none is of Mo, W, Ru, Rh or Ir, nor of an exchange between centres, a silylation, an addition to an oxo or a transfer of O.", "In 47 random cases with a rate, most of them small, a separate search from other random starts gave one over ten times higher in 1 (2%), by 300,000 times, and over ten times lower in 2.", "DFT refines only the potential's lowest saddle for a stage, unless that fails. "], "molecules": {"SnHCl": {"spin": "singlet", "reacting_bonds": ["Sn–Cl 2.36 Å, order 0.99"], "charges_e": ["Sn +0.39"], "dipole_D": 2.78, "symmetry_number": 1}, "AlH3": {"spin": "singlet", "reacting_bonds": ["Al–H 1.59 Å, order 0.95"], "charges_e": ["Al +0.49"], "dipole_D": 0.0, "symmetry_number": 6}, "SnH2": {"spin": "singlet", "reacting_bonds": ["Sn–H 1.76 Å, order 0.97"], "charges_e": ["Sn +0.28"], "dipole_D": 0.59, "symmetry_number": 2}, "AlH2Cl": {"spin": "singlet", "reacting_bonds": ["Al–Cl 2.10 Å, order 1.18"], "charges_e": ["Al +0.52"], "dipole_D": 1.3, "symmetry_number": 2}}, "reaction_enthalpy_at_298_K_kJ_mol": {"ωB97M-V": -29.6, "PW6B95-D3(BJ)": -23.9, "PBE0-D3(BJ)": -26.2, "r²SCAN-D4": -26.9, "CCSD(T)": -29.5, "range": "5.7 kJ/mol, 21% of their mean size", "signs": "agree"}, "of_which_zero_point_kJ_mol": -0.8, "reaction_entropy_at_298_K_J_mol_K": 1.6, "ωB97M-V_reaction_free_energy_at_1_bar_kJ_mol": {"100 °C": -30.3, "200 °C": -30.4, "300 °C": -30.6, "400 °C": -30.8}, "paths": [{"whole_spin": "singlet", "tries": 64, "path": "The lowest found. A lower one may exist.", "stages": [{"no_barrier": "On the potential the free reactants can fall together into the products' complex with no barrier. ωB97X-D3(BJ) single points at 18 places on that approach, from +0 to -177 kJ/mol over those molecules in their lowest spins, show none over 4 kJ/mol, though one between two of them wouldn't show, and that functional and basis tend to bind more than ωB97M-V does."}], "lowest_complexes_found": [{"what": "the products' complex", "enthalpy_over_the_free_reactants_at_298_K_kJ_mol": {"ωB97M-V": -168.5, "PW6B95-D3(BJ)": -175.7, "PBE0-D3(BJ)": -181.4, "r²SCAN-D4": -186.5, "range": "18.0 kJ/mol, 10% of their mean size", "signs": "agree"}, "entropy_at_298_K_J_mol_K": -147.9, "parting": ["Sn–Cl 4.21 Å, order 0.00", "Al–H 1.73 Å, order 0.51"], "forming": ["Sn–H 1.95 Å, order 0.44", "Al–Cl 2.11 Å, order 1.15"], "other_bonds_between_the_two": ["Sn–Al 2.80 Å, order 0.42", "Sn–H 1.95 Å, order 0.44"], "charge_on_the_first_reactants_atoms_e": -0.05}, {"what": "the reactants' complex", "enthalpy_over_the_free_reactants_at_298_K_kJ_mol": {"ωB97M-V": -126.6, "PW6B95-D3(BJ)": -138.1, "PBE0-D3(BJ)": -141.9, "r²SCAN-D4": -146.5, "range": "19.9 kJ/mol, 14% of their mean size", "signs": "agree"}, "entropy_at_298_K_J_mol_K": -146.0, "parting": ["Sn–Cl 2.36 Å, order 0.96", "Al–H 1.74 Å, order 0.50"], "forming": ["Sn–H 1.98 Å, order 0.44", "Al–Cl 3.73 Å, order 0.03"], "other_bonds_between_the_two": ["Sn–Al 2.86 Å, order 0.37", "H–Al 1.74 Å, order 0.50"], "charge_on_the_first_reactants_atoms_e": 0.05}]}], "rates": {"no_saddle": "The methods enter only by the reaction's free energy, so their agreement says nothing of the rate's error.", "°C": [100, 200, 300, 400], "log10_rate_constant_cm3_per_molecule_and_s": {"hard spheres": [-9.4, -9.3, -9.3, -9.2]}, "ωB97M-V_log10_chance_per_collision": [0.0, 0.0, 0.0, 0.0], "ωB97M-V_limited_at_300_°C_by": "the reactants' meeting, so this is only a ceiling, and the need to line up can make the real rate far lower"}, "doubts": ["Some of these results are doubtful; see the notes after them."], "notes_on_the_results": {"doubts": ["At 100 °C and 1 bar a complex's free energy in ωB97M-V is 83 kJ/mol under both the free reactants' and the products'. So once collisions have cooled it the pair can be held there, and the products may come far more slowly than this rate, which counts only free reactants."]}, "run_times": ["search over shapes, conformers and spins, with the learned potential OrbMol-v2, 4 runs (3 to 4 atoms): 9 to 14 s each on 4 vCPUs (AMD EPYC, Intel Xeon).", "ωB97X-D3(BJ) relaxations and vibrations, and single points in four functionals, in PySCF, 4 runs (3 to 4 atoms): 15 to 30 s each on 4 vCPUs (AMD EPYC, Intel Xeon).", "search for a reaction's path, with the learned potential OrbMol-v2 (7 atoms): 146 s on 16 vCPUs (AMD EPYC).", "ωB97X-D3(BJ) single points along a path, in PySCF (7 atoms): 78 s on 4 vCPUs (AMD EPYC).", "ωB97X-D3(BJ) relaxation of a complex, its vibrations, and single points in four functionals, in PySCF, 2 runs (7 atoms): 156 to 166 s each on 4 vCPUs (AMD EPYC).", "CCSD(T) in a triple-zeta basis, and MP2 in that and a quadruple-zeta one, in PySCF, 4 runs (3 to 4 atoms): 7 to 46 s each on 4 vCPUs (AMD EPYC, Intel Xeon)."]}